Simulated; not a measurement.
{"series": "Pairs of an interstitial F with a defect on a site of Ga in crystalline InGaZnO4 with Ga and Zn ordered, at the charge 0", "what_changes": "the partner", "about": "These values are gathered from the members' own records, and the series may have further members that aren't given here. A pair of members is compared in the methods that have both. The methods disagree on it if two put it in opposite orders, each by more than any stated margin, and it's otherwise too close to tell if one is within that margin. Signs are counted likewise. A percentage is null where the mean size is within the margin. Agreement between methods doesn't show that they're right.", "quantities": [{"quantity": "the relaxation volume, in Å³", "methods_and_checks": ["Plane-wave PAW DFT, from supercells' stresses, with each method on its own lattice. Against measurements, and as a share of their mean size, HSE06 missed the volumes of 12 dopants in Si, Ge, GaAs and diamond by 20% on average, the pressure shifts of 16 levels in Si, Ge, GaAs and InP by 19%, and the traceless dipoles of 6 defects in Si and diamond by 26%, with every clear sign right. Most of those levels' shifts are largely the band's own. No other host was checked, and so no oxide or nitride."], "members": [{"member": "Al on a site of Ga", "HSE06": 6.9, "DD-r²SCAN": 6.8, "HSEsol": 6.4}, {"member": "Sn on a site of Ga", "HSE06": 14.3, "DD-r²SCAN": 13.6, "r²SCAN": 14.1}], "agreement": {"margin": 0.7, "all methods": {"on_each_member's_sign": {"agree": 2, "disagree": 0}, "on_each_pair's_order": {"agree": 1, "disagree": 0}}, "DD-r²SCAN against HSE06": {"on_each_member's_sign": {"agree": 2, "disagree": 0}, "on_each_pair's_order": {"agree": 1, "disagree": 0}, "mean_difference": -0.4, "mean_absolute_difference_as_percent_of_the_mean_size": 3.8, "mean_absolute_difference_in_changes_between_members_as_percent_of_their_mean_size": 8.1}}}]}